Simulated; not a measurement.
{"material": "I4₁/amd BaCu₂O₂(001) on Pm-3m PbTiO₃(100)", "family": "junctions of semiconductors and insulators", "design": {"substrate": "PbTiO3 Pm-3m", "film": "BaCu2O2", "fit": 1}, "method": "One abrupt interface between two stoichiometric slabs in vacuum, at 0 K, with the film strained to the substrate. Indices are on the axes of each space group's standard setting. Each crystal was relaxed beforehand in r²SCAN+rVV10 in VASP. The learned potential PET-MAD ranked its faces and endings, and with D3 chose the arrangement, and but for magnetic metals and some other magnets set the film's thinning and inner displacements and each slab's far face, which DFT holds as they are. r²SCAN+rVV10 in our DFT code (PAW, 480 eV, dipole correction) relaxed up to 6 Å on each side of the interface, and the same atoms of each slab alone, for up to three pairs of endings. The values are those of the pair with the highest work of separation less the cost of its two cuts, which is the potential's less what the bare slabs gain in DFT. Band edges are those of the unstrained bulk crystals in HSE06, plus any spin–orbit shift from r²SCAN in VASP, lined up by the atoms' potentials in each slab's middle, and followed to the interface along any field there.", "check_against_measurements": {"summary": "The valence offsets were compared with published measurements on 103 pairs, whatever face was measured, and the conduction offsets on 40, many of them derived from measured gaps. They were 0.91 and 0.93 eV off (root mean square). Half of the valence offsets were within 0.38 eV, but 19 missed by over 1 eV, and the worst by 3.9 eV. Sorted afterwards, those with a face that is said to be made neutral by a partly filled plane, or with a warning of a field, did no better than predicting no change, and those with a gap of over 6 eV were about 1.2 eV off. The work and the dipole are unchecked. About a fifth of the library was added after this comparison: most of its magnets, ordered alloys and semimetals, every crystal of over 24 atoms, and those with Pr, Nd or a noble gas.", "properties": {"valence offset": {"bar": "missed, with a mean error in a change of 0.92 eV, against a bar of 0.35 and 1.76 for predicting no change", "least_change_taken_as_resolved": "0.95 eV"}, "conduction offset": {"bar": "missed, with a mean error in a change of 0.70 eV, against a bar of 0.35 and 1.42 for predicting no change", "least_change_taken_as_resolved": "0.95 eV"}}}, "known_limit": "Our DFT code often warns that a k-mesh, which is shifted off Γ, lacks the crystal's symmetry. For 107 bulk crystals with that warning, the HSE06 gaps were within 0.1 eV of VASP's. Its effect on the slabs is untested.", "warnings": ["Nothing tests how far the two crystals would react in time, or whether this interface could be grown. Other faces, endings or oxygen contents can give very different values."], "caution": "Some of these results are doubtful; see the notes after them.", "substrate": {"formula": "PbTiO3", "space_group": "Pm-3m", "lattice_lengths_A": [3.93, 3.93, 3.93], "face": "(100)", "cells_in_the_ending": 1, "outer_planes_before_relaxing": "TiO₂, PbO at 2.0 Å", "on_the_relaxed_bare_face": "each element's outermost atom lies at a depth of 0.0 Å for O, 0.1 Å for Ti and 1.8 Å for Pb", "hse06_gap_eV": 2.71, "r2scan_rvv10_gap_without_spin_orbit_coupling_eV": 1.91, "spin_orbit_coupling_included": true, "bare_ionisation_energy_eV": 6.34, "bare_electron_affinity_eV": 3.63}, "film": {"formula": "BaCu2O2", "space_group": "I4_1/amd", "lattice_lengths_A": [5.693, 5.693, 10.027], "face": "(001)", "cells_in_the_ending": 1, "outer_planes_before_relaxing": "Cu, BaO₂ at 1.3 Å, Cu₂ at 2.5 Å (the cut goes through a plane of Cu₂, and leaves it partly filled, with Cu)", "on_the_relaxed_bare_face": "each element's outermost atom lies at a depth of 0.0 Å for Ba, 0.0 Å for O and 0.1 Å for Cu", "note": "The lattice lengths are the unstrained crystal's, and the bare levels the strained film's.", "hse06_gap_eV": 2.58, "r2scan_rvv10_gap_without_spin_orbit_coupling_eV": 1.58, "spin_orbit_coupling_included": true, "bare_ionisation_energy_eV": 4.05, "bare_electron_affinity_eV": 1.46}, "fit": "1 cell of BaCu₂O₂(001) on 2 of PbTiO₃(100), with [010] along [011], in 30.9 Å² and 90 atoms; the film is strained by −2.4% and −2.4% in the plane and +2.2% along its normal", "values": {"valence_offset_eV": 0.39, "conduction_offset_eV": 0.27, "work_of_separation_J_per_m2": 2.47, "shortest_distance_across_A": 1.89, "interface_dipole_eV": -1.9, "alignment": "staggered (type II), with the lower conduction edge in PbTiO₃ and the higher valence edge in BaCu₂O₂"}, "standard_errors": {}, "definitions": {"valence_offset_eV": "The film's valence edge less the substrate's.", "conduction_offset_eV": "The film's conduction edge less the substrate's.", "work_of_separation_J_per_m2": "The energy to part the interface into two relaxed slabs, with the film still strained.", "shortest_distance_across_A": "The shortest distance between an atom of the substrate and one of the film.", "interface_dipole_eV": "How far joining raises the film's levels against the substrate's, from where a common vacuum level puts them."}, "search": ["the learned potential PET-MAD, with D3's dispersion, relaxed 32 placings of 2 pairs of endings, and has a work of separation of 2.47 J/m² for this one", "PbTiO₃ ends, before relaxing and in one cell of its face, in TiO₂, PbO at 2.0 Å", "BaCu₂O₂ ends, before relaxing and in one cell of its face, in Cu, BaO₂ at 1.3 Å, Cu₂ at 2.5 Å (the cut goes through a plane of Cu₂, and leaves it partly filled, with Cu)"], "other_endings": ["in the same DFT with PbTiO₃ ending in PbO, TiO₂ at 2.0 Å, which ranks 1.11 J/m² behind: valence offset +0.80 eV, conduction offset +0.67 eV, dipole −0.46 eV and work of separation 1.32 J/m², with a bare ionisation energy of 5.31 eV for PbTiO₃ and Cu–O nearest across (its joined cell's furthest atom, of Cu, moved 0.61 Å; less sure, for a rearranged bare slab)"], "bonding": "shortest distance across 1.89 Å (O–Ti, the film's atom first); contacts within 1.17 times their covalent radii and 0.7 Å of both atoms' shortest: O–Ti 6.5 per nm² at 1.89–2.19 Å, Cu–O 6.5 per nm² at 2.11–2.12 Å, Ba–O 13.0 per nm² at 2.73–2.78 Å", "structure": {"cell_A": [[3.93, 3.93, 0.0], [-3.93, 3.93, 0.0], [0.0, 0.0, 51.2]], "symbols": "Pb O Ti O O Pb O Ti O O Pb O Ti O O Pb O Ti O O Pb O Ti O O Pb O Ti O O Pb O Ti O O Pb O Ti O O Pb O Ti O O Pb O Ti O O Cu O Ba O Cu Cu O Ba O Cu Cu O Ba O Cu Cu O Ba O Cu Cu O Ba O Cu Cu O Ba O Cu Cu O Ba O Cu Cu O Ba O Cu", "substrate_atoms": 50, "positions_from_the_learned_potential_A": [[-3.49, 3.98, 6.73], [1.83, 1.96, 6.71], [-1.84, 5.92, 8.59], [-0.04, 1.93, 8.63], [-2.09, 3.92, 8.6], [-3.72, 3.96, 10.64], [1.88, 1.95, 10.61], [1.96, 1.96, 12.57], [0.0, 1.96, 12.57], [-1.96, 3.93, 12.57], [0.0, 0.0, 14.54], [1.96, 1.96, 14.54], [1.96, 1.96, 16.5], [0.0, 1.96, 16.5], [-1.96, 3.93, 16.5], [0.0, 0.0, 18.46], [1.96, 1.96, 18.46], [1.89, 1.92, 20.4], [0.05, 2.01, 20.41], [-1.9, 3.96, 20.42], [3.74, 3.86, 22.36], [-1.91, 5.93, 22.4], [1.93, 1.93, 24.3], [0.08, 2.05, 24.41], [-1.9, 3.99, 24.4], [0.44, 3.98, 6.73], [1.83, 5.89, 6.71], [-1.84, 1.99, 8.59], [-0.04, 5.86, 8.63], [1.84, 3.92, 8.6], [0.21, 3.96, 10.64], [1.88, 5.88, 10.61], [-1.96, 1.96, 12.57], [0.0, 5.89, 12.57], [1.96, 3.93, 12.57], [0.0, 3.93, 14.54], [-1.96, 1.96, 14.54], [-1.96, 1.96, 16.5], [0.0, 5.89, 16.5], [1.96, 3.93, 16.5], [0.0, 3.93, 18.46], [-1.96, 1.96, 18.46], [1.88, 5.85, 20.44], [0.04, 5.93, 20.42], [2.05, 3.95, 20.44], [-0.21, 3.78, 22.42], [-1.85, 2.02, 22.39], [1.83, 5.77, 24.42], [0.02, 5.95, 24.35], [2.07, 3.95, 24.33], [1.36, 5.3, 44.38], [0.08, 4.01, 44.4], [1.97, 1.97, 44.49], [0.08, 0.09, 44.02], [-2.9, 3.1, 42.77], [-0.83, 1.04, 42.77], [-1.83, 2.1, 41.67], [0.08, 4.02, 41.76], [2.05, 2.05, 41.69], [1.04, 1.05, 40.5], [3.04, 3.04, 40.49], [0.08, 0.08, 39.25], [-1.89, 2.04, 39.16], [0.08, 4.01, 39.07], [1.06, 3.03, 37.88], [-0.9, 4.99, 37.88], [-1.88, 5.97, 36.69], [0.08, 0.08, 36.6], [-1.89, 2.04, 36.51], [1.06, 4.99, 35.32], [-0.9, 3.02, 35.32], [0.08, 4.01, 34.12], [2.04, 2.04, 34.04], [-3.85, 4.01, 33.95], [-2.87, 3.03, 32.75], [-0.9, 1.06, 32.76], [-1.88, 2.04, 31.56], [0.08, 4.01, 31.47], [-1.89, 5.97, 31.39], [-2.86, 4.99, 30.2], [-0.9, 6.95, 30.2], [-3.84, 4.0, 29.02], [-1.87, 2.05, 28.89], [0.11, 4.04, 28.86], [1.06, 3.01, 27.69], [-0.92, 4.99, 27.69], [-1.91, 5.95, 26.48], [0.03, 0.03, 26.3], [-1.93, 1.99, 26.3], [-0.5, 3.44, 25.86]], "relaxed_positions_A": [[-3.49, 3.98, 6.73], [1.83, 1.96, 6.71], [-1.84, 5.92, 8.59], [-0.04, 1.93, 8.63], [-2.09, 3.92, 8.6], [-3.72, 3.96, 10.64], [1.88, 1.95, 10.61], [1.96, 1.96, 12.57], [0.0, 1.96, 12.57], [-1.96, 3.93, 12.57], [0.0, 0.0, 14.54], [1.96, 1.96, 14.54], [1.96, 1.96, 16.5], [0.0, 1.96, 16.5], [-1.96, 3.93, 16.5], [0.0, 0.0, 18.46], [1.96, 1.96, 18.46], [1.9, 1.9, 20.41], [0.04, 2.02, 20.42], [-1.91, 3.97, 20.42], [3.79, 3.8, 22.37], [-1.91, 5.94, 22.4], [1.92, 1.93, 24.32], [0.07, 2.04, 24.4], [-1.9, 3.99, 24.4], [0.44, 3.98, 6.73], [1.83, 5.89, 6.71], [-1.84, 1.99, 8.59], [-0.04, 5.86, 8.63], [1.84, 3.92, 8.6], [0.21, 3.96, 10.64], [1.88, 5.88, 10.61], [-1.96, 1.96, 12.57], [0.0, 5.89, 12.57], [1.96, 3.93, 12.57], [0.0, 3.93, 14.54], [-1.96, 1.96, 14.54], [-1.96, 1.96, 16.5], [0.0, 5.89, 16.5], [1.96, 3.93, 16.5], [0.0, 3.93, 18.46], [-1.96, 1.96, 18.46], [1.9, 5.83, 20.44], [0.03, 5.95, 20.43], [2.03, 3.96, 20.43], [-0.17, 3.76, 22.41], [-1.88, 2.04, 22.39], [1.84, 5.77, 24.42], [0.02, 5.97, 24.35], [2.05, 3.95, 24.35], [1.37, 5.3, 44.4], [0.09, 4.02, 44.42], [1.98, 1.98, 44.5], [0.09, 0.09, 44.04], [-2.9, 3.11, 42.79], [-0.83, 1.04, 42.79], [-1.82, 2.11, 41.69], [0.09, 4.02, 41.78], [2.05, 2.05, 41.71], [1.05, 1.05, 40.52], [3.05, 3.04, 40.51], [0.08, 0.08, 39.27], [-1.88, 2.05, 39.18], [0.09, 4.01, 39.09], [1.07, 3.03, 37.9], [-0.89, 4.99, 37.9], [-1.88, 5.98, 36.7], [0.09, 0.08, 36.62], [-1.88, 2.04, 36.53], [1.07, 4.99, 35.33], [-0.9, 3.03, 35.33], [0.08, 4.01, 34.14], [2.05, 2.05, 34.05], [-3.84, 4.01, 33.97], [-2.86, 3.03, 32.77], [-0.89, 1.06, 32.77], [-1.88, 2.05, 31.58], [0.09, 4.01, 31.49], [-1.88, 5.97, 31.4], [-2.86, 4.99, 30.22], [-0.9, 6.95, 30.21], [-3.85, 4.01, 29.04], [-1.87, 2.06, 28.9], [0.11, 4.04, 28.87], [1.05, 3.02, 27.7], [-0.91, 4.99, 27.7], [-1.93, 5.93, 26.51], [0.02, 0.02, 26.31], [-1.9, 2.02, 26.3], [-0.48, 3.45, 25.87]], "largest_force_eV_per_A": 0.012}, "notes_on_the_results": {"warnings": ["BaCu₂O₂'s bare levels, and so the dipole, are those of its partly filled plane, and may be far from a real surface's. So may the line-up, where the crystals hardly bond.", "Alone, the slab of BaCu₂O₂ has rearranged, moving an atom of Cu by 1.2 Å, much as in the joined cell. Its bare levels are that slab's, and the work is measured against it."]}, "run_times": ["structure search with the learned potential PET-MAD and D3 (90 atoms): 268 s on 16 vCPUs (AMD EPYC).", "r²SCAN+rVV10 potentials and edges of a bulk crystal in our DFT code, 2 runs (5 to 10 atoms): 6 to 7 s each on 16 vCPUs (AMD EPYC).", "HSE06 band edges of a bulk crystal in our DFT code, 2 runs (5 to 10 atoms): 5 to 7 s each on 16 vCPUs (AMD EPYC).", "r²SCAN+rVV10 relaxation of a slab in our DFT code, 5 runs (40 to 90 atoms): 39 to 400 s each on 16 vCPUs (AMD EPYC).", "r²SCAN+rVV10 single point of a slab in our DFT code, 5 runs (40 to 90 atoms): 17 to 105 s each on 16 vCPUs (AMD EPYC, Intel Xeon)."]}